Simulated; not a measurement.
{"series": "Pairs of F on a site of O with a defect on a site of In in bixbyite In2O3, at the charge 0", "what_changes": "the partner", "about": "These values are gathered from the members' own records, and the series may have further members that aren't given here. A pair of members is compared in the methods that have both. The methods disagree on it if two put it in opposite orders, each by more than any stated margin, and it's otherwise too close to tell if one is within that margin. Signs are counted likewise. A percentage is null where the mean size is within the margin. Agreement between methods doesn't show that they're right.", "quantities": [{"quantity": "the relaxation volume, in Å³", "methods_and_checks": ["Plane-wave PAW DFT, from supercells' stresses, with each method on its own lattice. Against measurements, and as a share of their mean size, HSE06 missed the volumes of 12 dopants in Si, Ge, GaAs and diamond by 20% on average, the pressure shifts of 16 levels in Si, Ge, GaAs and InP by 19%, and the traceless dipoles of 6 defects in Si and diamond by 26%, with every clear sign right. Most of those levels' shifts are largely the band's own. No other host was checked, and so no oxide or nitride."], "members": [{"member": "Mg on a site of In", "HSE06": -3.2, "DD-r²SCAN": -3.4, "r²SCAN": -3.7, "HSEsol": -3.2}, {"member": "Zn on a site of In", "HSE06": -2.1, "DD-r²SCAN": -2.4, "r²SCAN": -2.8}], "agreement": {"margin": 0.7, "all methods": {"on_each_member's_sign": {"agree": 2, "disagree": 0}, "on_each_pair's_order": {"agree": 1, "disagree": 0}}, "DD-r²SCAN against HSE06": {"on_each_member's_sign": {"agree": 2, "disagree": 0}, "on_each_pair's_order": {"agree": 1, "disagree": 0}, "mean_difference": -0.25, "mean_absolute_difference_as_percent_of_the_mean_size": 9.4, "mean_absolute_difference_in_changes_between_members_as_percent_of_their_mean_size": 9.1}, "r²SCAN against HSE06": {"on_each_member's_sign": {"agree": 2, "disagree": 0}, "on_each_pair's_order": {"agree": 1, "disagree": 0}, "mean_difference": -0.6, "mean_absolute_difference_as_percent_of_the_mean_size": 22.6, "mean_absolute_difference_in_changes_between_members_as_percent_of_their_mean_size": 18.2}}}]}